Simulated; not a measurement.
{"property": "segregation of a dopant, solute or vacancy to a planar fault", "host": "InAs", "host_structure": "zinc-blende", "fault": "coherent twin boundary on (1 1 1)", "guest": "Te on a site of As, at a charge of +1", "series": ["Guests on sites of As at the coherent twin boundary on (1 1 1) in zinc-blende InAs"], "definition": "A segregation energy is that of the cell with the guest at a site, less that with it at the reference, 8.4 Å from the fault's middle. A negative one means that the fault binds the guest. The twin is a rotated one, which keeps the crystal's polarity. The cell has a uniform background of opposite charge, and no free carriers. The record is for this charge alone, which needn't be the stable one. The fault is polar: in r²SCAN an electron's potential energy steps by +0.012 eV across it, as the height rises towards the cation face. So a positive guest lies 0.012 eV higher anywhere below the fault, until free carriers screen the step. Its energies are shifted to count from the crystal on the other side, with the repeated cell's own field taken out. Every method takes r²SCAN's step, so they agree more than they otherwise would.", "method": "r²SCAN, with plane waves and PAW, in a fixed periodic cell of 240 sites, in which the faults lie 18 Å apart and the guest 15.0 Å from its images. The learned potential PET-MAD, which knows no charge, relaxed 20 starts, with the guest or its neighbours pushed off each site. r²SCAN relaxed every atom, from each ideal site, shaken and without symmetry. The plane waves faded out smoothly about a cutoff of 390 eV, with Gaussian smearing of 0.01 eV, and energies are taken to zero width. The k-mesh was 2×2×1, shifted off Γ. The DFT code's search for lower electronic states ran on each final structure, and included magnetic ones. HSE06 and PBEsol repeated the main sites as single points on r²SCAN's structures, at 300 and 300 eV. The structures were scaled by 0.996 for PBEsol, which brings the pure host to that functional's own volume. There is no spin–orbit coupling, and no vibration or temperature. Neighbours are listed out to 3.23 Å, or to 1.22 times the nearest one's distance if that is more.", "known_errors": "No segregation energy has been checked against a measurement. Wider or longer cells moved ten guests' energies by 0.003 eV (3%) on average, and at most by 0.019. A search with about three times the starts, and harder shakes, changed one of 32 cases drawn at random by over 0.01 eV: an interstitial H, by 0.08. None of those guests had a lone pair.", "segregation_energy_on_the_site_nearest_the_fault's_middle_eV": {"r2SCAN": -0.014, "HSE06": -0.01, "PBEsol": -0.015}, "agreement": "A method is within 0.01 of zero, so the sign is unsure. They span 0.005, or 38% of their mean size.", "sites": [{"height_ang": 1.33, "segregation_energy_eV": {"r2SCAN": -0.014, "HSE06": -0.01, "PBEsol": -0.015}, "r2SCAN": {"without_the_guest": {"stacking": "hexagonal", "neighbours_ang": "3 In at 2.645, 1 In at 2.654", "bader_charge_e": -0.85}, "neighbours_ang": "3 In at 2.891, 1 In at 2.903", "move_off_the_site_ang": 0.0, "bader_charge_e": -0.68, "gap_on_a_mesh_that_misses_the_band_edges_eV": 1.12}}, {"height_ang": -2.21, "segregation_energy_eV": {"r2SCAN": 0.002, "HSE06": 0.005, "PBEsol": 0.001}, "r2SCAN": {"without_the_guest": {"stacking": "cubic", "neighbours_ang": "4 In at 2.647", "bader_charge_e": -0.85}, "neighbours_ang": "4 In at 2.893", "move_off_the_site_ang": 0.01, "bader_charge_e": -0.68, "gap_on_a_mesh_that_misses_the_band_edges_eV": 1.12}}, {"height_ang": 4.85, "segregation_energy_eV": {"r2SCAN": -0.002}, "r2SCAN": {"without_the_guest": {"stacking": "cubic", "neighbours_ang": "4 In at 2.645", "bader_charge_e": -0.84}, "neighbours_ang": "3 In at 2.890, 1 In at 2.895", "move_off_the_site_ang": 0.01, "bader_charge_e": -0.67, "gap_on_a_mesh_that_misses_the_band_edges_eV": 1.13}}, {"height_ang": -5.74, "segregation_energy_eV": {"r2SCAN": 0.012}, "r2SCAN": {"without_the_guest": {"stacking": "cubic", "neighbours_ang": "4 In at 2.645", "bader_charge_e": -0.84}, "neighbours_ang": "3 In at 2.890, 1 In at 2.895", "move_off_the_site_ang": 0.0, "bader_charge_e": -0.67, "gap_on_a_mesh_that_misses_the_band_edges_eV": 1.12}}, {"height_ang": 8.38, "role": "the reference", "stands_at_eV": 0.0, "r2SCAN": {"without_the_guest": {"stacking": "cubic", "neighbours_ang": "4 In at 2.645", "bader_charge_e": -0.84}, "neighbours_ang": "3 In at 2.890, 1 In at 2.895", "move_off_the_site_ang": 0.0, "bader_charge_e": -0.67, "gap_on_a_mesh_that_misses_the_band_edges_eV": 1.13}}], "clean_fault_r2SCAN": {"energy_mJ_per_m2": 13.7, "expansion_along_the_normal_ang": 0.008, "volume_for_each_site_ang3": 28.51}, "perfect_crystal_r2SCAN": {"space_group": "F-43m (216)", "unstrained_cell_to_which_the_indices_refer": {"a_ang": 6.109, "b_ang": 6.109, "c_ang": 6.109, "alpha": 90.0, "beta": 90.0, "gamma": 90.0}, "bulk_modulus_at_fixed_shape_and_sites_GPa": 57, "unstrained_gap_eV": 0.09}, "structures_r2SCAN": {"about": "The atoms are those nearest the guest, in Å from it, with z along the fault's normal.", "cell_ang": [[12.959, -7.482, 0.0], [0.0, 14.964, 0.0], [0.0, 0.0, 35.287]], "at_a_height_of_1.33_ang": ["Te 0.000 0.000 0.000", "In -2.357 1.362 0.970", "In 2.358 1.364 0.969", "In -0.001 -2.724 0.970", "In -0.002 0.003 -2.903", "As 2.192 -3.769 -0.009", "As 4.361 -0.012 -0.009", "As -2.194 -3.769 -0.009", "As -4.361 -0.011 -0.008", "As -2.169 3.785 -0.009", "As 2.168 3.786 -0.009", "As 0.000 -2.504 3.578", "As 2.170 1.255 3.578", "As -2.170 1.254 3.578", "As -0.001 -2.530 -3.573", "As 2.192 1.268 -3.573", "As -2.196 1.269 -3.573"], "at_the_reference": ["Te 0.000 0.000 0.000", "In 2.356 1.362 0.972", "In -2.357 1.361 0.971", "In -0.001 -2.722 0.972", "In 0.000 0.001 -2.895", "As 4.360 -0.012 -0.008", "As -2.192 -3.769 -0.008", "As 2.191 -3.769 -0.009", "As 2.168 3.784 -0.009", "As -4.361 -0.012 -0.008", "As -2.170 3.784 -0.009", "As -2.194 -1.266 -3.557", "As 2.195 -1.265 -3.556", "As 0.001 2.536 -3.557", "As 2.168 1.253 3.581", "As -0.002 -2.505 3.581", "As -2.171 1.252 3.581"]}, "run_times": ["r²SCAN relaxation of the perfect crystal, in the DFT code (2 atoms): 10 s on 8 vCPUs (AMD EPYC).", "r²SCAN relaxation of a fault, with single points of it and of the perfect crystal, in the DFT code, 2 runs (20 to 40 atoms): 141 to 866 s each on 16 vCPUs (AMD EPYC, Intel Xeon).", "a search of a guest's sites and forms on the learned potential PET-MAD (240 atoms): 117 s on 16 vCPUs (AMD EPYC).", "r²SCAN runs of the wide cell without a guest, in the DFT code, 2 runs (240 atoms): 114 to 528 s each on 16 vCPUs (AMD EPYC, AMD EPYC 9755).", "r²SCAN relaxation and single point of a guest at one site, in the DFT code, 2 runs (240 atoms): 33 to 36 s each on one H100.", "r²SCAN relaxation and single point of a guest at one site, in the DFT code, 3 runs (240 atoms): 1,021 to 1,544 s each on 32 vCPUs (AMD EPYC 9755, Intel Xeon).", "HSE06 single points on r²SCAN's structures, in the DFT code (240 atoms): 143 s on one H100.", "PBEsol search for the perfect crystal's volume, in the DFT code (2 atoms): 4 s on 8 vCPUs (AMD EPYC).", "PBEsol single points on r²SCAN's structures, in the DFT code, 3 runs (240 atoms): 813 to 1,093 s each on 16 vCPUs (AMD EPYC 9755, Intel Xeon 6975P-C, Intel Xeon Platinum 8488C)."]}